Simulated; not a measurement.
{"material": "P6₃/mmc Ta₄AlC₃(0001) on I-42d CuInSe₂(110)", "family": "metals on semiconductors and insulators", "design": {"substrate": "CuInSe2", "film": "Ta4AlC3", "fit": 1}, "method": "One abrupt interface between two stoichiometric slabs in vacuum, at 0 K, with the film strained to the substrate. Indices are on the axes of each space group's standard setting. Each crystal was relaxed beforehand in r²SCAN+rVV10 in VASP. The learned potential PET-MAD ranked its faces and endings, and with D3 chose the arrangement, and but for magnetic metals and some other magnets set the film's thinning and inner displacements and each slab's far face, which DFT holds as they are. r²SCAN+rVV10 in our DFT code (PAW, 480 eV, dipole correction) relaxed up to 6 Å on each side of the interface, and the same atoms of each slab alone, for up to three pairs of endings. The values are those of the pair with the highest work of separation less the cost of its two cuts, which is the potential's less what the bare slabs gain in DFT. Band edges are those of the unstrained bulk crystals in HSE06, plus any spin–orbit shift from r²SCAN in VASP, lined up by the atoms' potentials in each slab's middle, and followed to the interface along any field there.", "check_against_measurements": {"summary": "The barriers were compared with published measurements on 249 pairs, whatever face was measured and with a pair's two barriers related by its measured gap, and were 0.45 eV off for electrons and 0.53 for holes (root mean square), with the largest misses on wide gaps. Their differences between two substrates under one metal beat predicting none, though for electrons only narrowly without the gaps of over 5 eV, but those between two metals on one substrate didn't: they were 0.44 eV off against 0.38, though 70% of those measured at 0.2 eV or more had the right sign. The works were compared with those of 62 pairs, mostly from liquid drops on ceramics or glass and then raised by 28% (the median by which the solid metals' calculated surface energies exceed their liquids' measured surface tensions), and were 0.76 J/m² too high on average, most of all on nitrides, SiC and diamond, and their differences were worse than predicting none (1.04 against 0.54 J/m²). The dipole is unchecked. Where two metals' barriers were calculated to differ by 0.65 eV or more, the measured difference was typically a third of that, so a ranking of metals is the calculation's, and may not hold in real contacts. The 25 electron barriers that were calculated at 0.6 eV or less, with 1.5 eV or more for holes, were 0.5 eV too low on average. About a fifth of the library was added after this comparison: most of its magnets, ordered alloys and semimetals, every crystal of over 24 atoms, and those with Pr, Nd or a noble gas. Eleven electron barriers with those metals, seven of them Cr's, were then 0.77 eV off, or 0.43 without Cr on BN, which was 2.2 eV too low. Three more were stopped unfinished.", "properties": {"electron barrier": {"bar": "missed, with an error in a change of substrate of 0.63 eV, against a bar of 0.40 and 1.31 for predicting no change", "least_change_taken_as_resolved": "0.65 eV"}, "hole barrier": {"bar": "missed, with an error in a change of substrate of 0.80 eV, against a bar of 0.40 and 1.71 for predicting no change", "least_change_taken_as_resolved": "0.8 eV"}}, "failed": {"a barrier's change between two metals on one substrate": "an error of 0.44 eV, against a bar of 0.40 and 0.38 for predicting no change", "work of separation": "an error in a change of 1.04 J/m², against a bar of 0.45 and 0.54 for predicting no change"}}, "known_limit": "Against measurements of liquid metals on crystals with a gap, this method's works of separation did worse than predicting no change. They are those of ideal, clean faces, and can be many times the measured ones, above all on diamond, SiC and nitrides. Our DFT code often warns that a k-mesh, which is shifted off Γ, lacks the crystal's symmetry. For 107 bulk crystals with that warning, the HSE06 gaps were within 0.1 eV of VASP's. Its effect on the slabs is untested.", "warnings": ["Nothing tests how far the two crystals would react in time, or whether this interface could be grown. Other faces, endings or oxygen contents can give very different values."], "caution": "Some of these results are doubtful; see the notes after them.", "substrate": {"formula": "CuInSe2", "space_group": "I-42d", "lattice_lengths_A": [5.786, 5.786, 11.613], "face": "(110)", "cells_in_the_ending": 1, "outer_planes_before_relaxing": "CuInSe₂, CuInSe₂ at 2.2 Å", "on_the_relaxed_bare_face": "each element's outermost atom lies at a depth of 0.0 Å for Se, 0.8 Å for In and 0.9 Å for Cu", "hse06_gap_eV": 0.74, "r2scan_rvv10_gap_without_spin_orbit_coupling_eV": 0.03, "spin_orbit_coupling_included": true, "bare_ionisation_energy_eV": 5.54, "bare_electron_affinity_eV": 4.8}, "film": {"formula": "Ta4AlC3", "space_group": "P6_3/mmc", "lattice_lengths_A": [3.118, 3.118, 24.13], "face": "(0001)", "cells_in_the_ending": 1, "outer_planes_before_relaxing": "Ta, C at 1.2 Å, Ta at 2.5 Å", "on_the_relaxed_bare_face": "each element's outermost atom lies at a depth of 0.0 Å for Ta, 1.1 Å for C and 9.7 Å for Al", "note": "The lattice lengths are the unstrained crystal's, and the bare levels the strained film's.", "bare_work_function_eV": 4.9}, "fit": "11 cells of Ta₄AlC₃(0001) on 2 of CuInSe₂(110), with [5-4-10] along [1-10], in 95.0 Å² and 176 atoms; the film is strained by +4.7% and −2.0% in the plane and −1.0% along its normal", "values": {"electron_barrier_eV": -0.07, "hole_barrier_eV": 0.81, "work_of_separation_J_per_m2": 2.56, "shortest_distance_across_A": 2.6, "interface_dipole_eV": 0.17}, "standard_errors": {"electron_barrier_eV": 0.2, "hole_barrier_eV": 0.2, "interface_dipole_eV": 0.2}, "definitions": {"electron_barrier_eV": "The substrate's conduction edge less the Fermi level.", "hole_barrier_eV": "The Fermi level less the substrate's valence edge.", "work_of_separation_J_per_m2": "The energy to part the interface into two relaxed slabs, with the film still strained.", "shortest_distance_across_A": "The shortest distance between an atom of the substrate and one of the film.", "interface_dipole_eV": "How far joining raises the film's levels against the substrate's, from where a common vacuum level puts them.", "standard_errors": "Rough allowances for tied endings, a field in a slab, charge in r²SCAN's bands or a semimetal's gap on the k-mesh. They aren't statistical, and leave out the method's own error."}, "search": ["the learned potential PET-MAD, with D3's dispersion, relaxed 64 placings of 2 pairs of endings, and has a work of separation of 2.92 J/m² for this one", "CuInSe₂ ends, before relaxing and in one cell of its face, in CuInSe₂, CuInSe₂ at 2.2 Å", "Ta₄AlC₃ ends, before relaxing and in one cell of its face, in Ta, C at 1.2 Å, Ta at 2.5 Å"], "other_endings": ["in the same DFT with Ta₄AlC₃ ending in Al, Ta at 2.2 Å, which ranks 0.78 J/m² behind: electron barrier −0.25 eV, hole barrier 0.99 eV, dipole −0.13 eV and work of separation 1.79 J/m², with a bare work function of 4.42 eV for Ta₄AlC₃ and Al–Cu nearest across (its joined cell's furthest atom, of Cu, moved 1.33 Å; less sure, for charge in r²SCAN's own bands, a negative barrier, a rearranged joined cell and the start of a reaction or of mixing)"], "bonding": "shortest distance across 2.60 Å (Ta–Se, the film's atom first); contacts within 1.17 times their covalent radii and 0.7 Å of both atoms' shortest: Ta–Se 12.6 per nm² at 2.60–2.78 Å, Ta–Cu 6.3 per nm² at 2.61–3.12 Å, Ta–In 9.5 per nm² at 2.83–3.16 Å", "structure": {"cell_A": [[4.713, 6.689, 0.0], [-9.493, 6.689, 0.0], [0.0, 0.0, 46.08]], "symbols": "Se Cu In Se Se Cu In Se Se Cu In Se Se Cu In Se Se Cu In Se Se Cu In Se Se Cu In Se Se Cu In Se Se Cu In Se Se Cu In Se Se Cu In Se Se Cu In Se Se Cu In Se Se Cu In Se Se Cu In Se Se Cu In Se Se Cu In Se Se Cu In Se Se Cu In Se Se Cu In Se Se Cu In Se Se Cu In Se Al Ta C Ta C Ta C Ta Al Ta C Ta C Ta C Ta Al Ta C Ta C Ta C Ta Al Ta C Ta C Ta C Ta Al Ta C Ta C Ta C Ta Al Ta C Ta C Ta C Ta Al Ta C Ta C Ta C Ta Al Ta C Ta C Ta C Ta Al Ta C Ta C Ta C Ta Al Ta C Ta C Ta C Ta Al Ta C Ta C Ta C Ta", "substrate_atoms": 88, "positions_from_the_learned_potential_A": [[-4.78, 10.77, 6.98], [-6.83, 9.76, 7.7], [-1.91, 6.52, 7.68], [-6.94, 7.62, 6.81], [1.19, 4.34, 9.02], [-6.18, 6.82, 8.92], [-3.58, 9.95, 9.12], [-3.76, 7.38, 9.26], [-7.21, 7.45, 11.02], [4.7, 6.68, 11.13], [2.36, 3.38, 11.15], [-4.69, 10.96, 11.28], [-3.51, 7.63, 13.07], [-1.2, 3.34, 13.2], [-5.94, 6.69, 13.2], [1.1, 4.08, 13.32], [-4.84, 10.77, 15.12], [2.36, 3.34, 15.24], [0.0, 0.0, 15.24], [-7.06, 7.63, 15.36], [1.24, 4.28, 17.16], [-5.94, 6.69, 17.29], [-3.59, 10.03, 17.29], [-3.65, 7.42, 17.41], [-7.2, 7.42, 19.21], [0.0, 0.0, 19.33], [2.36, 3.34, 19.33], [-4.7, 10.97, 19.46], [-3.51, 7.63, 21.25], [-1.2, 3.34, 21.38], [-5.94, 6.69, 21.38], [1.1, 4.08, 21.5], [-4.96, 10.86, 23.22], [2.28, 3.38, 23.47], [-0.06, 0.1, 23.46], [-7.1, 7.67, 23.54], [0.98, 4.29, 25.25], [-5.72, 6.3, 24.85], [-3.42, 9.87, 24.99], [-3.61, 7.31, 25.29], [-6.81, 8.38, 27.62], [-4.81, 13.33, 27.59], [2.39, 4.96, 27.32], [-4.01, 10.22, 27.68], [-2.39, 4.08, 6.98], [0.28, 9.76, 7.7], [-9.01, 6.52, 7.68], [0.16, 7.62, 6.81], [-5.91, 4.34, 9.02], [0.92, 6.82, 8.92], [-1.19, 3.27, 9.12], [3.34, 7.38, 9.26], [-0.11, 7.45, 11.02], [-2.4, 6.68, 11.13], [-4.74, 3.38, 11.15], [-2.3, 4.27, 11.28], [-1.12, 0.94, 13.07], [-3.59, 10.03, 13.2], [1.16, 6.69, 13.2], [-1.29, 10.77, 13.32], [-2.45, 4.08, 15.12], [-0.03, 10.03, 15.24], [-2.39, 6.69, 15.24], [0.05, 7.63, 15.36], [-5.86, 4.28, 17.16], [1.16, 6.69, 17.29], [-1.2, 3.34, 17.29], [3.46, 7.42, 17.41], [-0.1, 7.42, 19.21], [-2.39, 6.69, 19.33], [-0.03, 10.03, 19.33], [-2.31, 4.28, 19.46], [-1.12, 0.94, 21.25], [-3.59, 10.03, 21.38], [1.16, 6.69, 21.38], [-1.29, 10.77, 21.5], [-2.15, 3.87, 23.53], [-4.39, 3.35, 23.09], [-2.23, 6.36, 23.21], [0.06, 7.65, 23.54], [-0.99, 10.67, 25.14], [1.11, 6.69, 25.52], [-0.34, 2.96, 27.17], [3.48, 7.49, 25.7], [-0.06, 7.47, 27.63], [-3.63, 6.95, 27.61], [-6.12, 5.38, 27.35], [-3.15, 4.09, 27.63], [-2.24, 2.56, 39.27], [-1.08, 1.16, 37.09], [-0.35, 2.79, 35.92], [-2.21, 2.59, 34.64], [-1.02, 1.19, 33.35], [-0.28, 2.85, 32.06], [-2.15, 2.66, 30.75], [-0.98, 1.22, 29.67], [-2.68, 5.6, 39.27], [-1.52, 4.2, 37.09], [-0.79, 5.83, 35.92], [-2.65, 5.63, 34.64], [-1.47, 4.24, 33.35], [-0.73, 5.87, 32.06], [-2.56, 5.7, 30.76], [-1.42, 4.26, 29.62], [-0.1, 7.42, 39.27], [1.06, 6.02, 37.09], [1.79, 7.65, 35.92], [-0.07, 7.46, 34.64], [1.12, 6.06, 33.35], [1.84, 7.72, 32.05], [-0.01, 7.53, 30.83], [1.11, 6.16, 29.66], [-5.7, 6.81, 39.27], [-4.54, 5.41, 37.09], [-3.81, 7.05, 35.92], [-5.67, 6.85, 34.64], [-4.49, 5.46, 33.35], [-3.77, 7.11, 32.01], [-5.61, 6.9, 30.72], [-4.37, 5.49, 29.63], [-3.12, 8.64, 39.27], [-1.96, 7.24, 37.09], [-1.23, 8.87, 35.92], [-3.09, 8.68, 34.64], [-1.92, 7.28, 33.35], [-1.17, 8.94, 32.04], [-3.02, 8.72, 30.75], [-1.8, 7.34, 29.63], [-5.26, 3.77, 39.27], [0.62, 9.06, 37.09], [-3.37, 4.0, 35.92], [-5.22, 3.81, 34.64], [0.66, 9.11, 33.35], [-3.31, 4.06, 32.05], [-5.14, 3.86, 30.75], [0.71, 9.15, 29.55], [0.78, 1.34, 39.27], [-7.56, 6.63, 37.09], [-6.83, 8.26, 35.92], [0.81, 1.38, 34.64], [-7.5, 6.67, 33.34], [-6.76, 8.31, 32.02], [0.85, 1.44, 30.76], [-7.48, 6.76, 29.59], [-6.14, 9.85, 39.27], [-4.98, 8.45, 37.09], [-4.25, 10.09, 35.92], [-6.11, 9.89, 34.64], [-4.93, 8.49, 33.34], [-4.21, 10.11, 32.02], [-6.04, 9.93, 30.71], [-4.87, 8.54, 29.5], [-3.56, 11.68, 39.27], [-2.4, 10.28, 37.09], [-6.39, 5.22, 35.92], [-3.53, 11.72, 34.64], [-2.36, 10.33, 33.34], [-6.31, 5.28, 32.03], [-3.46, 11.76, 30.75], [-2.32, 10.37, 29.65], [0.34, 4.38, 39.27], [1.5, 2.98, 37.09], [2.23, 4.61, 35.92], [0.37, 4.42, 34.64], [1.55, 3.02, 33.35], [2.3, 4.65, 32.02], [0.44, 4.49, 30.77], [1.6, 3.08, 29.6], [2.92, 6.2, 39.27], [-5.42, 11.49, 37.09], [-4.69, 13.13, 35.92], [2.95, 6.24, 34.64], [-5.36, 11.53, 33.34], [-4.62, 13.15, 32.03], [2.99, 6.29, 30.77], [-5.29, 11.6, 29.57]], "relaxed_positions_A": [[-4.78, 10.77, 6.98], [-6.83, 9.76, 7.7], [-1.91, 6.52, 7.68], [-6.94, 7.62, 6.81], [1.19, 4.34, 9.02], [-6.18, 6.82, 8.92], [-3.58, 9.95, 9.12], [-3.76, 7.38, 9.26], [-7.21, 7.45, 11.02], [4.7, 6.68, 11.13], [2.36, 3.38, 11.15], [-4.69, 10.96, 11.28], [-3.51, 7.63, 13.07], [-1.2, 3.34, 13.2], [-5.94, 6.69, 13.2], [1.1, 4.08, 13.32], [-4.84, 10.77, 15.12], [2.36, 3.34, 15.24], [0.0, 0.0, 15.24], [-7.06, 7.63, 15.36], [1.24, 4.28, 17.16], [-5.94, 6.69, 17.29], [-3.59, 10.03, 17.29], [-3.65, 7.42, 17.41], [-7.2, 7.42, 19.21], [0.0, 0.0, 19.33], [2.36, 3.34, 19.33], [-4.7, 10.97, 19.46], [-3.51, 7.63, 21.25], [-1.2, 3.34, 21.38], [-5.94, 6.69, 21.38], [1.1, 4.08, 21.5], [-5.0, 10.75, 23.23], [2.2, 3.37, 23.53], [-0.09, -0.02, 23.43], [-7.16, 7.65, 23.52], [0.91, 4.21, 25.36], [-5.73, 6.39, 24.88], [-3.46, 9.88, 25.07], [-3.61, 7.31, 25.37], [-6.73, 8.33, 27.74], [-5.02, 13.31, 27.63], [2.34, 4.95, 27.4], [-3.97, 10.29, 27.74], [-2.39, 4.08, 6.98], [0.28, 9.76, 7.7], [-9.01, 6.52, 7.68], [0.16, 7.62, 6.81], [-5.91, 4.34, 9.02], [0.92, 6.82, 8.92], [-1.19, 3.27, 9.12], [3.34, 7.38, 9.26], [-0.11, 7.45, 11.02], [-2.4, 6.68, 11.13], [-4.74, 3.38, 11.15], [-2.3, 4.27, 11.28], [-1.12, 0.94, 13.07], [-3.59, 10.03, 13.2], [1.16, 6.69, 13.2], [-1.29, 10.77, 13.32], [-2.45, 4.08, 15.12], [-0.03, 10.03, 15.24], [-2.39, 6.69, 15.24], [0.05, 7.63, 15.36], [-5.86, 4.28, 17.16], [1.16, 6.69, 17.29], [-1.2, 3.34, 17.29], [3.46, 7.42, 17.41], [-0.1, 7.42, 19.21], [-2.39, 6.69, 19.33], [-0.03, 10.03, 19.33], [-2.31, 4.28, 19.46], [-1.12, 0.94, 21.25], [-3.59, 10.03, 21.38], [1.16, 6.69, 21.38], [-1.29, 10.77, 21.5], [-2.2, 3.86, 23.5], [-4.42, 3.32, 23.12], [-2.28, 6.36, 23.23], [0.01, 7.64, 23.53], [-1.03, 10.75, 25.12], [1.01, 6.67, 25.49], [-0.31, 2.73, 27.31], [3.38, 7.38, 25.59], [-0.0, 7.47, 27.72], [-3.54, 6.93, 27.71], [-5.9, 5.24, 27.45], [-3.01, 4.13, 27.71], [-2.15, 2.61, 39.44], [-0.99, 1.21, 37.27], [-0.26, 2.84, 36.09], [-2.11, 2.65, 34.81], [-0.94, 1.24, 33.5], [-0.21, 2.88, 32.18], [-2.09, 2.7, 30.9], [-0.91, 1.27, 29.81], [-2.59, 5.65, 39.44], [-1.43, 4.25, 37.27], [-0.7, 5.88, 36.09], [-2.55, 5.69, 34.81], [-1.4, 4.28, 33.5], [-0.67, 5.91, 32.19], [-2.47, 5.74, 30.91], [-1.38, 4.3, 29.75], [-0.01, 7.48, 39.44], [1.15, 6.08, 37.27], [1.88, 7.71, 36.09], [0.02, 7.51, 34.81], [1.19, 6.11, 33.5], [1.91, 7.76, 32.17], [0.06, 7.55, 30.93], [1.17, 6.16, 29.75], [-5.6, 6.87, 39.44], [-4.44, 5.47, 37.27], [-3.72, 7.1, 36.09], [-5.57, 6.91, 34.81], [-4.41, 5.5, 33.49], [-3.69, 7.14, 32.14], [-5.54, 6.94, 30.84], [-4.3, 5.5, 29.76], [-3.03, 8.69, 39.44], [-1.87, 7.29, 37.27], [-1.14, 8.93, 36.09], [-3.0, 8.73, 34.81], [-1.83, 7.33, 33.5], [-1.11, 8.97, 32.17], [-2.95, 8.75, 30.88], [-1.74, 7.36, 29.73], [-5.16, 3.83, 39.44], [0.71, 9.12, 37.27], [-3.28, 4.06, 36.09], [-5.13, 3.87, 34.81], [0.74, 9.15, 33.5], [-3.25, 4.09, 32.17], [-5.12, 3.88, 30.89], [0.77, 9.19, 29.68], [0.87, 1.4, 39.44], [-7.46, 6.68, 37.27], [-6.73, 8.32, 36.09], [0.9, 1.43, 34.81], [-7.42, 6.72, 33.5], [-6.72, 8.34, 32.16], [0.92, 1.47, 30.91], [-7.43, 6.81, 29.73], [-6.04, 9.91, 39.44], [-4.89, 8.51, 37.27], [-4.16, 10.14, 36.09], [-6.01, 9.95, 34.81], [-4.85, 8.54, 33.49], [-4.15, 10.16, 32.17], [-5.99, 9.98, 30.88], [-4.8, 8.61, 29.66], [-3.47, 11.73, 39.44], [-2.31, 10.33, 37.27], [-6.29, 5.28, 36.09], [-3.44, 11.77, 34.81], [-2.29, 10.37, 33.49], [-6.26, 5.3, 32.16], [-3.4, 11.8, 30.9], [-2.31, 10.4, 29.76], [0.43, 4.44, 39.44], [1.59, 3.04, 37.27], [2.32, 4.67, 36.09], [0.46, 4.47, 34.81], [1.63, 3.06, 33.5], [2.36, 4.7, 32.16], [0.5, 4.52, 30.91], [1.66, 3.1, 29.74], [3.01, 6.26, 39.44], [-5.33, 11.55, 37.27], [-4.6, 13.18, 36.09], [3.04, 6.3, 34.81], [-5.29, 11.58, 33.5], [-4.57, 13.2, 32.17], [3.04, 6.32, 30.9], [-5.24, 11.63, 29.71]], "largest_force_eV_per_A": 0.039}, "notes_on_the_results": {"warnings": ["r²SCAN all but closes CuInSe₂'s gap, so its edges are less sure.", "The Fermi level has reached r²SCAN's own conduction band, whose carriers hold it back, so the barriers are less sure. The edges are read just behind the relaxed atoms.", "A negative barrier's size isn't reliable, since the edges were corrected after the charge had settled, and the k-mesh misses the band's extremum. It means that there is little or no barrier, and that the other is about the gap.", "The joined cell has rearranged, moving an atom of In in CuInSe₂ by 2.2 Å, and another search could end elsewhere.", "The crystals have begun to react or mix, and the values include that. These atoms have lost at least half of their shortest bonds to their own crystal, and are bonded to the other: 2 Se of CuInSe₂ (from Cu to Ta), 1 Cu of CuInSe₂ (from Se to Ta) and 1 Se of CuInSe₂ (from In to Ta)."]}, "run_times": ["structure search with the learned potential PET-MAD and D3 (176 atoms): 539 s on 16 vCPUs (AMD EPYC).", "r²SCAN+rVV10 potentials and edges of a bulk crystal in our DFT code (8 atoms): 10 s on 16 vCPUs (AMD EPYC).", "HSE06 band edges of a bulk crystal in our DFT code (8 atoms): 13 s on 16 vCPUs (AMD EPYC).", "r²SCAN+rVV10 relaxation of a slab in our DFT code, 5 runs (88 to 176 atoms): 70 to 1,158 s each on 16 vCPUs (AMD EPYC, Intel Xeon).", "r²SCAN+rVV10 single point of a slab in our DFT code, 2 runs (176 atoms): 286 to 532 s each on 60 vCPUs (Intel Xeon).", "r²SCAN+rVV10 single point of a slab in our DFT code, 3 runs (88 atoms): 95 to 341 s each on 16 vCPUs (Intel Xeon)."]}